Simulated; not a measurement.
{"formula": "NiPd2Pt", "space_group": "P4mm", "property": "magnetic ground state among collinear orders", "method": {"name": "r²SCAN", "program": "dft", "known_error": "On metals of V to Ni other than oxides and halides in our tests, it told rightly whether a magnet has a net moment or is an antiferromagnet in 82 of 96, made strong magnets' net moments 14% too large on average, and gave moments to 13 of 22 that have no magnetic order. Its competing phases and elements may have used one too. Put on one zero, their energies agreed within 0.13 meV per atom in nine of ten, but about one magnetic run in fifty ended in another state."}, "notes": ["The moments are spins alone, and a site's is that within a sphere whose radius is about 0.4 of its atom's shortest bond.", "A label such as Pd1 counts that element's sites, in the structure's order.", "The values with spin–orbit coupling rest on a further run, with no atom moved and the spins started along c. All the others leave it out.", "Moments that are too large can reverse the polarisation's sign, as they do in iron.", "In our tests r²SCAN made most magnetic metals' net moments too large, a few by over half. A weak moment can be several times too large, and even a large one may not be real."], "caution": "Some of these results are doubtful; see the notes after them.", "values": {"magnetic_order": "ferromagnetic", "kind_of_order_is_decided_in_this_method": true, "net_moment_μB_per_formula_unit": 2.02, "magnetisation_T": 0.42, "site_moments_μB": {"Ni": 1.11, "Pd1": 0.26, "Pd2": 0.37, "Pt": 0.39}, "spin_polarisation_at_fermi_level_percent": -52, "with_spin_orbit": {"sizes_of_spin_moments_μB": {"Ni": 1.08, "Pd": {"from": 0.23, "to": 0.35}, "Pt": 0.37}, "net_spin_moment_μB_per_formula_unit": 1.93}, "without_it_on_the_same_k_points": {"sizes_of_spin_moments_μB": {"Ni": 1.11, "Pd": {"from": 0.25, "to": 0.36}, "Pt": 0.39}, "net_spin_moment_μB_per_formula_unit": 2.0}, "list_of_orders": [{"order": "parallel spins", "energy_meV_per_magnetic_atom": 0}, {"order": "spins opposed in none of the Ni–Ni pairs at 2.74 Å, all of the Ni–Pt pairs at 6.09 Å and all of the Ni–Ni pairs at 7.47 Å", "energy_meV_per_magnetic_atom": 18.0}, {"order": "spins opposed in all of the Ni–Ni pairs at 2.74 Å and none at 7.47 Å (no moment on Pt)", "energy_meV_per_magnetic_atom": 74}]}, "structure": {"cell": {"a": 2.743, "c": 7.466}, "sites": [["Ni", "1a", 0, 0, 0], ["Pd", "1a", 0, 0, 0.4996], ["Pd", "1b", 0.5, 0.5, 0.7702], ["Pt", "1b", 0.5, 0.5, 0.2275]], "relaxed_in": "r²SCAN", "starting_structure": "a guess, made by putting other elements into another crystal's structure, and relaxing or resizing it with learned potentials"}, "ground_state": {"method": "r²SCAN", "program": "dft", "energy_above_hull_meV_per_atom": 0}, "notes_on_the_results": {"notes": ["By their coarse meshes of k-points, the list's energies can be several meV off.", "The polarisation is averaged over about 0.1 eV, and is negative since it favours the minority spin.", "This is the lowest state found from 14 collinear starts. The list's distances and energies, per Ni, are from rougher runs with fewer k-points, on the structure relaxed from parallel spins. With the full k-points, and relaxed only where that promised a gain, the best other state lies 34 meV per Ni higher. The list leaves out further states, from +96 up."]}}